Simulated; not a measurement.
{"series": "Diffusion of Cd along grain boundaries of Cu (fcc)", "what_changes": "the boundary", "about": "These values are gathered from the members' own records, and the series may have further members that aren't given here. A pair of members is compared in the methods that have both. The methods disagree on it if two put it in opposite orders, each by more than any stated margin, and it's otherwise too close to tell if one is within that margin. Signs are counted likewise. A percentage is null where the mean size is within the margin. Agreement between methods doesn't show that they're right.", "quantities": [{"quantity": "activation energy in the easiest direction, in eV", "methods_and_checks": ["r²SCAN forms and saddles in the DFT code, from a learned potential's search, with the other methods as single points on those structures, scaled to their own lattices. They're at 0 K, with one defect in a small periodic cell. Each activation energy counts from the lowest state in its own cell, so a boundary that binds the mover can have a higher one than the crystal and still carry more. H, B, C, N and O were made to travel only as interstitials. This sort missed its lab check, of activation energies in metals. Differences between guests in one metal were off by 0.41 eV, or 148% of their measured size. Differences between metals' self-diffusion were off by 0.50 eV, or 54% of their measured size. Most guests' measurements are of the triple product, which includes segregation, and were compared with the route's top over the guest in the perfect crystal. The median of three of our higher-energy boundaries stood for a polycrystal. Each was taken in its easiest direction, though a real polycrystal needs the harder ones too."], "members": [{"member": "Σ9 (221)[1-10] symmetric tilt boundary", "note": "For Cd as an interstitial, or on a site beside an interstitial Cu atom, at the boundary: in this narrow cell it can travel through its periodic image, by a closed row of displaced atoms or by leaving a part of itself behind, which is no lone defect's route. Such forms, and the hops whose proposed paths do so, were set aside. ", "r²SCAN": 0.8, "PBEsol": 0.79, "RPBE": 0.7}, {"member": "Σ5 (310)[001] symmetric tilt boundary", "note": "For Cd as an interstitial, or on a site beside an interstitial Cu atom, at the boundary: in this narrow cell it can travel through its periodic image, by a closed row of displaced atoms or by leaving a part of itself behind, which is no lone defect's route. Such forms, and the hops whose proposed paths do so, were set aside. For Cd as an interstitial, or on a site beside an interstitial Cu atom, at the boundary: its highest hop along [001] moves 7 atoms at once, by 12.9 Å in all, in a cell only 9.1 Å wide, so its barrier may depend on that width.", "r²SCAN": 1.71, "PBEsol": 1.72, "RPBE": 1.48}, {"member": "Σ5 (210)[001] symmetric tilt boundary", "note": "For Cd in place of Cu, with one Cu vacancy, at the boundary: its highest hop along [001] moves 4 atoms at once, by 7.5 Å in all, in a cell only 8.8 Å wide, so its barrier may depend on that width. For Cd as an interstitial, or on a site beside an interstitial Cu atom, at the boundary: in this narrow cell it can travel through its periodic image, by a closed row of displaced atoms or by leaving a part of itself behind, which is no lone defect's route. Such forms, and the hops whose proposed paths do so, were set aside. ", "r²SCAN": 1.34, "PBEsol": 1.32, "RPBE": 1.15}], "agreement": {"margin": 0.05, "all methods": {"on_each_member's_sign": {"agree": 3, "disagree": 0}, "on_each_pair's_order": {"agree": 3, "disagree": 0}}, "PBEsol against r²SCAN": {"on_each_member's_sign": {"agree": 3, "disagree": 0}, "on_each_pair's_order": {"agree": 3, "disagree": 0}, "mean_difference": -0.00667, "mean_absolute_difference_as_percent_of_the_mean_size": 1.0, "mean_absolute_difference_in_changes_between_members_as_percent_of_their_mean_size": 3.3}, "RPBE against r²SCAN": {"on_each_member's_sign": {"agree": 3, "disagree": 0}, "on_each_pair's_order": {"agree": 3, "disagree": 0}, "mean_difference": -0.173, "mean_absolute_difference_as_percent_of_the_mean_size": 13.5, "mean_absolute_difference_in_changes_between_members_as_percent_of_their_mean_size": 14.3}}}, {"quantity": "segregation energy of the lowest state, in eV (negative where it's bound)", "methods_and_checks": ["r²SCAN forms and saddles in the DFT code, from a learned potential's search, with the other methods as single points on those structures, scaled to their own lattices. They're at 0 K, with one defect in a small periodic cell. Each activation energy counts from the lowest state in its own cell, so a boundary that binds the mover can have a higher one than the crystal and still carry more. H, B, C, N and O were made to travel only as interstitials. This sort missed its lab check, of activation energies in metals. Differences between guests in one metal were off by 0.41 eV, or 148% of their measured size. Differences between metals' self-diffusion were off by 0.50 eV, or 54% of their measured size. Most guests' measurements are of the triple product, which includes segregation, and were compared with the route's top over the guest in the perfect crystal. The median of three of our higher-energy boundaries stood for a polycrystal. Each was taken in its easiest direction, though a real polycrystal needs the harder ones too."], "members": [{"member": "Σ9 (221)[1-10] symmetric tilt boundary", "note": "For Cd as an interstitial, or on a site beside an interstitial Cu atom, at the boundary: in this narrow cell it can travel through its periodic image, by a closed row of displaced atoms or by leaving a part of itself behind, which is no lone defect's route. Such forms, and the hops whose proposed paths do so, were set aside. ", "r²SCAN": -0.41, "PBEsol": -0.4, "RPBE": -0.38}, {"member": "Σ5 (310)[001] symmetric tilt boundary", "note": "For Cd as an interstitial, or on a site beside an interstitial Cu atom, at the boundary: in this narrow cell it can travel through its periodic image, by a closed row of displaced atoms or by leaving a part of itself behind, which is no lone defect's route. Such forms, and the hops whose proposed paths do so, were set aside. For Cd as an interstitial, or on a site beside an interstitial Cu atom, at the boundary: its highest hop along [001] moves 7 atoms at once, by 12.9 Å in all, in a cell only 9.1 Å wide, so its barrier may depend on that width.", "r²SCAN": -1.02, "PBEsol": -1.01, "RPBE": -0.88}, {"member": "Σ5 (210)[001] symmetric tilt boundary", "note": "For Cd in place of Cu, with one Cu vacancy, at the boundary: its highest hop along [001] moves 4 atoms at once, by 7.5 Å in all, in a cell only 8.8 Å wide, so its barrier may depend on that width. For Cd as an interstitial, or on a site beside an interstitial Cu atom, at the boundary: in this narrow cell it can travel through its periodic image, by a closed row of displaced atoms or by leaving a part of itself behind, which is no lone defect's route. Such forms, and the hops whose proposed paths do so, were set aside. ", "r²SCAN": -0.85, "PBEsol": -0.84, "RPBE": -0.75}], "agreement": {"margin": 0.05, "all methods": {"on_each_member's_sign": {"agree": 3, "disagree": 0}, "on_each_pair's_order": {"agree": 3, "disagree": 0}}, "PBEsol against r²SCAN": {"on_each_member's_sign": {"agree": 3, "disagree": 0}, "on_each_pair's_order": {"agree": 3, "disagree": 0}, "mean_difference": 0.01, "mean_absolute_difference_as_percent_of_the_mean_size": 1.3, "mean_absolute_difference_in_changes_between_members_as_percent_of_their_mean_size": 0.0}, "RPBE against r²SCAN": {"on_each_member's_sign": {"agree": 3, "disagree": 0}, "on_each_pair's_order": {"agree": 3, "disagree": 0}, "mean_difference": 0.09, "mean_absolute_difference_as_percent_of_the_mean_size": 11.8, "mean_absolute_difference_in_changes_between_members_as_percent_of_their_mean_size": 18.0}}}, {"quantity": "activation energy in the easiest direction less the perfect crystal's, in eV", "methods_and_checks": ["r²SCAN forms and saddles in the DFT code, from a learned potential's search, with the other methods as single points on those structures, scaled to their own lattices. They're at 0 K, with one defect in a small periodic cell. Each activation energy counts from the lowest state in its own cell, so a boundary that binds the mover can have a higher one than the crystal and still carry more. H, B, C, N and O were made to travel only as interstitials. This sort missed its lab check, of activation energies in metals. Differences between guests in one metal were off by 0.41 eV, or 148% of their measured size. Differences between metals' self-diffusion were off by 0.50 eV, or 54% of their measured size. Most guests' measurements are of the triple product, which includes segregation, and were compared with the route's top over the guest in the perfect crystal. The median of three of our higher-energy boundaries stood for a polycrystal. Each was taken in its easiest direction, though a real polycrystal needs the harder ones too."], "members": [{"member": "Σ9 (221)[1-10] symmetric tilt boundary", "note": "For Cd as an interstitial, or on a site beside an interstitial Cu atom, at the boundary: in this narrow cell it can travel through its periodic image, by a closed row of displaced atoms or by leaving a part of itself behind, which is no lone defect's route. Such forms, and the hops whose proposed paths do so, were set aside. ", "r²SCAN": -0.92, "PBEsol": -1.05, "RPBE": -0.79}, {"member": "Σ5 (310)[001] symmetric tilt boundary", "note": "For Cd as an interstitial, or on a site beside an interstitial Cu atom, at the boundary: in this narrow cell it can travel through its periodic image, by a closed row of displaced atoms or by leaving a part of itself behind, which is no lone defect's route. Such forms, and the hops whose proposed paths do so, were set aside. For Cd as an interstitial, or on a site beside an interstitial Cu atom, at the boundary: its highest hop along [001] moves 7 atoms at once, by 12.9 Å in all, in a cell only 9.1 Å wide, so its barrier may depend on that width.", "r²SCAN": -0.01, "PBEsol": -0.11, "RPBE": -0.01}, {"member": "Σ5 (210)[001] symmetric tilt boundary", "note": "For Cd in place of Cu, with one Cu vacancy, at the boundary: its highest hop along [001] moves 4 atoms at once, by 7.5 Å in all, in a cell only 8.8 Å wide, so its barrier may depend on that width. For Cd as an interstitial, or on a site beside an interstitial Cu atom, at the boundary: in this narrow cell it can travel through its periodic image, by a closed row of displaced atoms or by leaving a part of itself behind, which is no lone defect's route. Such forms, and the hops whose proposed paths do so, were set aside. ", "r²SCAN": -0.38, "PBEsol": -0.51, "RPBE": -0.33}], "agreement": {"margin": 0.05, "all methods": {"on_each_member's_sign": {"agree": 2, "disagree": 0, "too_close_to_tell": 1}, "on_each_pair's_order": {"agree": 3, "disagree": 0}}, "PBEsol against r²SCAN": {"on_each_member's_sign": {"agree": 2, "disagree": 0, "too_close_to_tell": 1}, "on_each_pair's_order": {"agree": 3, "disagree": 0}, "mean_difference": -0.12, "mean_absolute_difference_as_percent_of_the_mean_size": 27.5, "mean_absolute_difference_in_changes_between_members_as_percent_of_their_mean_size": 3.3}, "RPBE against r²SCAN": {"on_each_member's_sign": {"agree": 2, "disagree": 0, "too_close_to_tell": 1}, "on_each_pair's_order": {"agree": 3, "disagree": 0}, "mean_difference": 0.06, "mean_absolute_difference_as_percent_of_the_mean_size": 13.7, "mean_absolute_difference_in_changes_between_members_as_percent_of_their_mean_size": 14.3}}}, {"quantity": "activation energy of that mover's dilute flux in the easiest direction less the perfect crystal's, in eV (with the segregation energy counted)", "methods_and_checks": ["r²SCAN forms and saddles in the DFT code, from a learned potential's search, with the other methods as single points on those structures, scaled to their own lattices. They're at 0 K, with one defect in a small periodic cell. Each activation energy counts from the lowest state in its own cell, so a boundary that binds the mover can have a higher one than the crystal and still carry more. H, B, C, N and O were made to travel only as interstitials. This sort missed its lab check, of activation energies in metals. Differences between guests in one metal were off by 0.41 eV, or 148% of their measured size. Differences between metals' self-diffusion were off by 0.50 eV, or 54% of their measured size. Most guests' measurements are of the triple product, which includes segregation, and were compared with the route's top over the guest in the perfect crystal. The median of three of our higher-energy boundaries stood for a polycrystal. Each was taken in its easiest direction, though a real polycrystal needs the harder ones too."], "members": [{"member": "Σ9 (221)[1-10] symmetric tilt boundary", "note": "For Cd as an interstitial, or on a site beside an interstitial Cu atom, at the boundary: in this narrow cell it can travel through its periodic image, by a closed row of displaced atoms or by leaving a part of itself behind, which is no lone defect's route. Such forms, and the hops whose proposed paths do so, were set aside. ", "r²SCAN": -1.33, "PBEsol": -1.44, "RPBE": -1.17}, {"member": "Σ5 (310)[001] symmetric tilt boundary", "note": "For Cd as an interstitial, or on a site beside an interstitial Cu atom, at the boundary: in this narrow cell it can travel through its periodic image, by a closed row of displaced atoms or by leaving a part of itself behind, which is no lone defect's route. Such forms, and the hops whose proposed paths do so, were set aside. For Cd as an interstitial, or on a site beside an interstitial Cu atom, at the boundary: its highest hop along [001] moves 7 atoms at once, by 12.9 Å in all, in a cell only 9.1 Å wide, so its barrier may depend on that width.", "r²SCAN": -1.03, "PBEsol": -1.13, "RPBE": -0.88}, {"member": "Σ5 (210)[001] symmetric tilt boundary", "note": "For Cd in place of Cu, with one Cu vacancy, at the boundary: its highest hop along [001] moves 4 atoms at once, by 7.5 Å in all, in a cell only 8.8 Å wide, so its barrier may depend on that width. For Cd as an interstitial, or on a site beside an interstitial Cu atom, at the boundary: in this narrow cell it can travel through its periodic image, by a closed row of displaced atoms or by leaving a part of itself behind, which is no lone defect's route. Such forms, and the hops whose proposed paths do so, were set aside. ", "r²SCAN": -1.23, "PBEsol": -1.34, "RPBE": -1.09}], "agreement": {"margin": 0.05, "all methods": {"on_each_member's_sign": {"agree": 3, "disagree": 0}, "on_each_pair's_order": {"agree": 3, "disagree": 0}}, "PBEsol against r²SCAN": {"on_each_member's_sign": {"agree": 3, "disagree": 0}, "on_each_pair's_order": {"agree": 3, "disagree": 0}, "mean_difference": -0.107, "mean_absolute_difference_as_percent_of_the_mean_size": 8.9, "mean_absolute_difference_in_changes_between_members_as_percent_of_their_mean_size": 3.3}, "RPBE against r²SCAN": {"on_each_member's_sign": {"agree": 3, "disagree": 0}, "on_each_pair's_order": {"agree": 3, "disagree": 0}, "mean_difference": 0.15, "mean_absolute_difference_as_percent_of_the_mean_size": 12.5, "mean_absolute_difference_in_changes_between_members_as_percent_of_their_mean_size": 6.7}}}]}